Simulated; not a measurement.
{"film": "amorphous InGaZnO₄ (cooled at 3 K/ps)", "defect": "one added Cl", "series": "Added Cl atoms in amorphous InGaZnO₄ (cooled at 3 K/ps), from site to site", "method": "Plane-wave PAW DFT in our DFT code, at the one k-point (¼, ¼, ¼) and at the film's own fixed lattice. r²SCAN found the structures, with the middle of a smooth cutoff at 330 eV in the searches and then at 540 eV. HSE06, DD-PBE0 and HISS are single points at those structures, at 510 eV. DD-PBE0 has 1/ε∞ = 0.275 of exact exchange, by the film's calculated ε∞, and HISS is a double range-separated hybrid. An even number of electrons was relaxed without spin, and then tested for a lower magnetic state in r²SCAN, but not in the hybrids. \"HSE06, relaxed\" is no single point, but has each structure converged again in HSE06. At each charge DFT relaxed starting structures about the site. Where a first round of those gave a form of the wanted sort, with an even number of electrons, a learned potential proposed more. The lowest form of that sort was taken, which needn't be the lowest in the cell. Where hops were searched, it then settled, step by step, into any lower minimum that it reaches with its charge kept, either over less than 0.2 eV or, if that minimum is no hop away, by a way no higher than its lowest hop. The film wasn't annealed about it. Only the ion Cl⁻ was searched, between the film's atoms or in the place of an O that it pushes out. The first starts lay within about 3.5 Å of the chosen O, and were followed wherever they relaxed to. A hop moves the defect by over 1.5 Å, or changes which anions are bonded to each other. It keeps its charge all the way, and in r²SCAN has a barrier back of at least 0.15 eV. Ways on which the charge leaves for a band weren't aimed at, and don't count. A move of under 2.5 Å counts only if the ion both loses a metal and gains one. Changing places with an O was hardly searched. A hop may only cross the void that it's in, and leaving that can take several times as much, so the lowest doesn't show how mobile it is. A hop's barrier is r²SCAN's highest saddle over the start, with no zero-point energy or correction for images. Where it has several, those within 0.1 eV of that one were tested too, and some lower ones, as where its prefactor is large. Its rate adds the waiting time over any of them that lengthens the wait by a quarter or more in some method. An untested one may still be the slowest. A rate is along that one way, and counts no time in any minimum but the start. A hop's end may fall further. A single hop may be undone, so these aren't the activation energies of diffusion. Climbing-image nudged elastic bands (NEBs) ran towards the likeliest neighbouring minima. A saddle was sought at each hump, and any that converged was relaxed down both sides, until saddles, or NEBs with no hump, joined the two ends, or a few rounds had run. The lowest hops found are given, with each sort of end in turn. Rates are from harmonic transition-state theory with quantum modes and no thermal expansion, times Skodje and Truhlar's tunnelling factor for a parabolic barrier. A prefactor is one saddle's rate divided by exp(−barrier/kT), so it includes the zero-point energy, which the barrier leaves out. Every method's rate has r²SCAN's prefactor, in which any other mode within 15 cm⁻¹ of zero counts as 15. The modes are the whole cell's, at the lower cutoff. Structures and charges are r²SCAN's. A way that was still unjoined after a few rounds of NEBs was dropped, unless those put it under every joined hop, in which case more were run. In, Ga and Zn count as bonded to O, F or N within 2.65, 2.35 and 2.5 Å, and to Cl within 0.35 more. Two anions are bonded within 2.1 Å, or 2.3 with Cl. A metal's count of O leaves out an added O₂. Its bond to O is broken or made if it passes that length by 0.15 Å on both sides.", "film's_making": "The film is modelled by 8 cubic, periodic and stoichiometric cells of 168 atoms, with no surface and no hydrogen of their own. A learned potential cooled each from a melt, at 3 K/ps from 1,900 to 700 K, at no pressure. r²SCAN relaxed the cells to zero pressure, though a cube keeps a shear stress of about 1 GPa, and aged them: it put a vacancy (neutral, and +2) or a proton at each O, or a hydride beside each metal atom, relaxed, undid that and relaxed again, and kept any form that was over 0.04 eV lower with no O–O or metal–metal bond. A wider search can still find lower ones. A sputtered or ALD film isn't made so, and its structure may differ.", "known_errors": "At 14 sites of seven such defects in two compositions, r²SCAN's search was repeated with about twice the starts and paths. Two, of F and Cl in an O's place, found lower starts and hadn't ended. Of the others' 14 lowest barriers, eight stayed within 0.05 eV, and six fell, by 3 to 23%, so a lower hop is often missed. Converged again in cells four times as large, in r²SCAN at the lower cutoff, 13 barriers moved by 0.06 eV (root mean square; 4% of their mean), and one of them by about 20%. Another, which moves 26 atoms, didn't converge there. At the same structures, 94 r²SCAN barriers, none of them O₂'s, differed in VASP by 0.05 eV (root mean square; 4% of their mean), and the oxide ion's by 9%. Against the RPA at the same structures, 131 barriers of F, Cl, N₂ and the oxide ion differed by 8% in r²SCAN, 4% in HSE06, 5% in DD-PBE0 and 14% in HISS (root mean squares, over their mean of 1.3 eV). These defects' prefactors weren't tested, and nor was the harmonic approximation.", "lab_check": "We know of no measured barrier or rate that is surely this defect's, so these values are unchecked.", "cell": {"atoms": "In24 Ga24 Zn24 O96", "side_Å": 12.85, "film's_density_g/cm³": 5.88}, "site": "cell 3, site 72, an O that was chosen at random, apart from its cell's others", "charges": [{"charge": "−1", "start": {"it_is": "a chloride ion", "its_anions": [{"atom": "Cl", "its_metals_(and_how_many_O_each_has)": "In at 2.64 Å (5 O), Ga at 2.65 Å (4 O)", "Bader_charge_e": -0.69}]}, "search": "21 relaxations at neighbouring places, 41 NEBs and 34 saddles, some of which may be the same", "hops": [{"hop": "Cl moves to another place", "its_move_Å": 4.28, "its_metals": {"kept": "In", "lost": "Ga", "gained": "none"}, "saddles_on_the_way": 4, "film's_change": {"furthest_move": "Cl by 4.28 Å", "move_over_0.5_Å": "1 Cl, 3 Zn, 6 O and 1 In", "bonds_broken": "2 In–O and 4 Zn–O", "bonds_made": "3 In–O and 4 Zn–O"}, "saddle": {"its_unstable_mode_moves_most": "O", "its_anions": [{"atom": "Cl", "its_metals_(and_how_many_O_each_has)": "In at 2.61 Å (3 O), In at 2.63 Å (4 O)", "Bader_charge_e": -0.63}], "moving_O's_metals": "In at 2.06 Å (5 O), In at 2.11 Å (4 O), In at 2.21 Å (5 O)", "atoms_within_3.5_Å_of_the_moving_O_xyz": "O 0.00 0.00 0.00; In -1.23 -0.93 1.37; In -1.02 -0.39 -1.81; In 0.88 2.03 0.15; Cl 1.54 0.07 -2.22; O -2.43 -1.37 -0.54; O -0.64 2.41 1.42; In 2.49 -1.57 -0.42; O 2.19 1.17 1.70; O -0.25 0.06 3.08; Ga 1.64 -0.03 2.98", "imaginary_wavenumber_cm⁻¹": 67}, "end": {"it_is": "a chloride ion", "its_anions": [{"atom": "Cl", "its_metals_(and_how_many_O_each_has)": "In at 2.41 Å (4 O)", "Bader_charge_e": -0.65}]}, "end_over_the_start_eV": {"r²SCAN": 1.0, "HSE06": 0.99, "DD-PBE0": 0.97, "HISS": 0.89, "HSE06, relaxed": 0.99}, "barrier_eV": {"r²SCAN": 1.57, "HSE06": 1.46, "DD-PBE0": 1.43, "HISS": 1.3, "HSE06, relaxed": 1.46}, "barrier's_range_across_methods": {"eV": 0.28, "percent_of_their_mean": 19}, "zero-point_change_eV": 0.07, "rates": {"100 °C": {"prefactor_THz": 0.18, "log10_of_the_rate_per_second": {"r²SCAN": -10.0, "HSE06": -8.4, "DD-PBE0": -8.1, "HISS": -6.2, "HSE06, relaxed": -8.4}, "range_in_decades": 3.8}, "250 °C": {"prefactor_THz": 0.26, "log10_of_the_rate_per_second": {"r²SCAN": -3.8, "HSE06": -2.6, "DD-PBE0": -2.4, "HISS": -1.1, "HSE06, relaxed": -2.6}, "range_in_decades": 2.7}, "400 °C": {"prefactor_THz": 0.3, "log10_of_the_rate_per_second": {"r²SCAN": -0.3, "HSE06": 0.6, "DD-PBE0": 0.8, "HISS": 1.8, "HSE06, relaxed": 0.6}, "range_in_decades": 2.1}}}, {"hop": "Cl moves to another place", "its_move_Å": 3.96, "its_metals": {"kept": "In", "lost": "Ga", "gained": "In2Zn"}, "saddles_on_the_way": 3, "at_the_highest": "a rearrangement on the way", "film's_change": {"furthest_move": "Cl by 3.96 Å", "move_over_0.5_Å": "1 Cl, 4 Zn, 8 O, 3 In and 1 Ga", "bonds_broken": "6 In–O and 5 Zn–O", "bonds_made": "2 In–O, 1 Ga–O and 5 Zn–O"}, "saddle": {"its_unstable_mode_moves_most": "In", "its_anions": [{"atom": "Cl", "its_metals_(and_how_many_O_each_has)": "In at 2.46 Å (4 O), In at 2.71 Å (6 O), In at 2.72 Å (4 O), Zn at 2.75 Å (5 O)", "Bader_charge_e": -0.63}], "moving_O's_metals": "Zn at 1.86 Å (4 O), Zn at 1.95 Å (4 O), In at 2.14 Å (6 O)", "atoms_within_3.5_Å_of_the_moving_O_xyz": "O 0.00 0.00 0.00; Zn 0.61 -1.23 1.25; Zn -1.78 0.71 -0.34; In 0.06 -0.72 -2.01; Ga 0.32 1.66 1.85; O -1.51 1.92 1.17; O -1.28 1.13 -2.21; O 1.46 -2.13 -1.09; O 0.37 0.05 2.85; O 1.73 2.18 0.76; Ga 1.87 2.00 -1.07; O 1.92 0.51 -2.25; O -1.19 -2.43 -1.87; O -1.34 -2.00 2.30; O -3.28 -0.39 -0.82", "imaginary_wavenumber_cm⁻¹": 59}, "end": {"it_is": "a chloride ion", "its_anions": [{"atom": "Cl", "its_metals_(and_how_many_O_each_has)": "In at 2.44 Å (4 O), Zn at 2.70 Å (4 O), In at 2.74 Å (5 O), In at 2.79 Å (6 O)", "Bader_charge_e": -0.63}]}, "end_over_the_start_eV": {"r²SCAN": 1.82, "HSE06": 1.75, "DD-PBE0": 1.76, "HISS": 1.76, "HSE06, relaxed": 1.76}, "barrier_eV": {"r²SCAN": 2.0, "HSE06": 1.99, "DD-PBE0": 2.0, "HISS": 1.99, "HSE06, relaxed": 1.99}, "barrier's_range_across_methods": {"eV": 0.01, "percent_of_their_mean": 0}, "zero-point_change_eV": 0.02, "other_saddles_that_slow_it": [{"over_r²SCAN's_highest_eV": {"r²SCAN": -0.07, "HSE06": -0.08, "DD-PBE0": -0.09, "HISS": -0.13}, "imaginary_wavenumber_cm⁻¹": 38, "zero-point_change_eV": 0.04, "prefactor_THz": {"100 °C": 0.49, "250 °C": 0.59, "400 °C": 0.64}}], "rates": {"100 °C": {"prefactor_THz": 0.49, "log10_of_the_rate_per_second": {"r²SCAN": -15.4, "HSE06": -15.2, "DD-PBE0": -15.3, "HISS": -15.2, "HSE06, relaxed": -15.2}, "range_in_decades": 0.1}, "250 °C": {"prefactor_THz": 0.54, "log10_of_the_rate_per_second": {"r²SCAN": -7.6, "HSE06": -7.5, "DD-PBE0": -7.5, "HISS": -7.5, "HSE06, relaxed": -7.5}, "range_in_decades": 0.1}, "400 °C": {"prefactor_THz": 0.56, "log10_of_the_rate_per_second": {"r²SCAN": -3.3, "HSE06": -3.2, "DD-PBE0": -3.3, "HISS": -3.2, "HSE06, relaxed": -3.2}, "range_in_decades": 0.1}}, "notes": ["Its rates count the other saddle given too, while the barrier and the prefactor beside them are those of r²SCAN's highest alone. A height over it is from single points at both saddles, as the search left them, with spin tested only at a narrow gap. Relaxed HSE06 takes HSE06's.", "Much of the cell rearranges on the way, so its barrier and prefactor may depend strongly on the cell's size."]}], "barriers_of_the_other_hops_that_were_found,_in_r²SCAN_at_the_lower_cutoff_eV": [2.21, 2.65]}], "note_on_the_runs": "A run of rough relaxations has up to four, with the time of all and the steps of the longest.", "run_times": ["rough r²SCAN relaxations of a search, in our DFT code, 6 runs (169 atoms): 185 to 1,066 s each on 4 vCPUs (AMD EPYC).", "rough r²SCAN bands, with their saddles and descents, in our DFT code, 41 runs (169 atoms): 358 to 10,412 s each on 4 vCPUs (AMD EPYC, Intel Xeon).", "r²SCAN saddle search and single point, in our DFT code, 2 runs (169 atoms): 363 to 1,256 s each on 8 vCPUs (Intel Xeon).", "single points in HSE06, DD-PBE0, HISS, with the search for lower states, in our DFT code, 4 runs (169 atoms): 43 to 66 s each on one H100.", "HSE06 saddle search and single point, in our DFT code, 2 runs (169 atoms): 30 s each on one H100.", "r²SCAN relaxation and single point, in our DFT code, 2 runs (169 atoms): 199 to 298 s each on 8 vCPUs (Intel Xeon).", "HSE06 relaxation and single point, in our DFT code, 2 runs (169 atoms): 25 to 34 s each on one H100.", "the whole cell's rough r²SCAN force constants, by finite differences, in our DFT code, 4 runs (169 atoms): 181 to 219 s each on one H100.", "single points in r²SCAN, HSE06, DD-PBE0, HISS, with the search for lower states, in our DFT code, 2 runs (169 atoms): 49 to 54 s each on one H100."]}